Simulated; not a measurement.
{"formula": "FrLi2As", "space_group": "Pmmn", "property": "effective masses", "method": {"name": "r²SCAN+rVV10 without spin–orbit coupling or phonons, as the bare bands' conductivity masses, averaged over each edge's carriers at 300 K", "program": "The DFT code and BoltzTraP2 26.3.1", "known_error": "In our tests against HSE06 with spin–orbit coupling, r²SCAN's mean masses were 8% off for the electrons of 12 semiconductors and 13% off for the holes of nine, which were mostly too light."}, "notes": ["A carrier's mass is the harmonic mean over directions.", "The distance to the next band is the least at one k-point, among the states within 0.1 eV of the edge.", "Spin–orbit coupling on its heavy atoms can change the masses markedly.", "Values are capped at 50 mₑ. A heavier mass is only rough, and the interpolation's noise can make it far too light.", "The remaining notes are on the crystal's structure and ground state.", "Nearly all the compounds of Fr from which the hull is built are copies of like elements' compounds, so a missing competing phase is likelier than usual."], "caution": "The crystal's structure or ground state is in some doubt; see the notes after the results.", "structure": {"origin_choice": 2, "cell": {"a": 4.482, "b": 7.058, "c": 6.861}, "sites": [["Fr", "2a", 0.25, 0.25, 0.0918], ["Li", "4e", 0.25, 0.0653, 0.5752], ["As", "2b", 0.25, 0.75, 0.3776]], "relaxed_in": "r²SCAN+rVV10", "starting_structure": "a guess, made by putting other elements into another crystal's structure, with its cell estimated from like compounds, by learned potentials and a fit to DFT's volumes"}, "values": {"electron_mass_mₑ": 0.2, "electron_masses_by_direction_mₑ": {"along c": 0.18, "along b": 0.18, "along a": 0.27}, "electron_density_of_states_mass_mₑ": 0.2, "effective_density_of_conduction_states_at_300_K_per_cm3": 2.2e+18, "conduction_bottom_at": "Γ", "distance_to_the_next_conduction_band_eV": 0.77, "hole_mass_mₑ": 0.62, "hole_masses_by_direction_mₑ": {"along a": 0.28, "along b": 0.83, "along c": "over 50"}, "hole_density_of_states_mass_mₑ": 1.7, "effective_density_of_valence_states_at_300_K_per_cm3": 5.8e+19, "valence_top_at": "Γ", "distance_to_the_next_valence_band_eV": 0.12}, "ground_state": {"method": "r²SCAN+rVV10", "program": "dft", "energy_above_hull_meV_per_atom": 0, "magnetic_order": "none"}, "notes_on_the_results": {"notes": ["Holes, whose edge lies at Γ: 0.28 mₑ along a, 0.83 along b and 84 along c, with a harmonic mean of 0.62. Their density-of-states mass, with all bands and valleys, is 1.75 mₑ. At the edge's own wavevector, the next band lies 0.52 eV lower. Among the states within 0.1 eV of the edge, that vertical distance falls to about 0.12 eV.", "The remaining notes are on the crystal's structure and ground state.", "At its size, the gap in r²SCAN+rVV10 is typically 20 to 40% too narrow, by our tests, and can be under half the real one."]}, "run_times": {"this_property": ["r²SCAN+rVV10 single point with band energies (8 atoms, 120 k-points, bands at 54 k-points): 35 s on 4 vCPUs (Intel Xeon).", "r²SCAN+rVV10 single point with band energies, 5 runs (8 atoms, 120 k-points): from 18 s (bands at 194 k-points) to 39 s (bands at 320 k-points) on 16 vCPUs (Intel Xeon), summing to 2.0 min.", "BoltzTraP2, band interpolation and Boltzmann transport (8 atoms, 4 bands, 713 irreducible k-points): 23 s on 4 vCPUs (AMD EPYC).", "Together these used 37 vCPU-minutes."]}}